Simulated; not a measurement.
{"property": "local vibrational modes of a defect", "host": "silicon", "formula": "Si", "defect": "C on a site of Si paired with S on a site of Si", "symbol": "C_Si–S_Si", "charge": "+1", "space_group_of_the_host": "Fd-3m", "series": ["Local modes of C on a site of Si paired with another defect, in silicon", "Local modes of C_Si–S_Si in silicon, by charge", "Local modes of C_Si–S_Si(+1) across hosts"], "method": "Every value is calculated by DFT, and not measured, in the plane-wave PAW program VASP 6.6.1, and is in the meta-GGA r²SCAN unless it's under another method's name. The cell has 216 sites, on the lattice of r²SCAN in our DFT code, with one mean-value k-point, a cutoff of 500 eV and the PAW files C_GW_new, S_GW and Si. Its charge has a uniform background, and its forces no correction for that. Each run began with a rough one in PBEsol, from neutral atoms, whose mismatch in charge can set off a BRMIX warning there. The form and spin that it starts from were the lowest at this charge in HSE06, in a search of many sites, shapes and spins in our DFT code, on an earlier build, in which this charge is stable for some Fermi levels. That leaves out states whose carrier spreads into the host's bands. Such a search misses a lower form in about 4% of cases. r²SCAN relaxed that start, and moved each light atom (C#1 and S#2) by ±0.02 Å along three axes. The other force constants began as the perfect supercell's in r²SCAN, with guessed springs for new bonds. Those that a local mode needs were then calculated, by further moves along it, until at least 95% of it lay along calculated moves. That analysis is by our own code. To compare methods, r²SCAN, the screened hybrid HSE06 and the GGAs PBEsol and RPBE were each set to relax the defect in a cell of 64 sites with one k-point, and to move it there along the highest of those modes, up to three (only the highest of a degenerate set), allowing for a small change in their shape. All keep that one lattice. Each method's own would change its values. There is no dispersion term, spin–orbit coupling, temperature or zero-point expansion of the lattice.", "lab_check": "For modes of heavier atoms, r²SCAN passed a check against 45 measured lines in semiconductors, with none in an oxide. It found no mode for one. Its harmonic values of the rest were 2.0% off on average and 9% at worst, and its changes between defects in one host were 8% off, with the right sign in 269 of the 270 that were over 3%. HSE06 was about 2% off, and PBEsol and RPBE 3 to 4% too low. Over both H and heavier atoms, 45 isotope shifts were 4.6% off. Most of the measured lines were read in abstracts, reviews and tables, and no mode in a gap of the host's bands was among them.", "known_error": "In four defects in silicon, a 2×2×2 k-mesh changed the local modes in this cell by at most 1.3%. But it changed the two of H beside Pt by 6% and 25%, and H beside Ag didn't converge on it, so a defect with a deep level and a soft bond can be much further off. Harder PAW files at 950 eV changed 115 defects' modes by 0.5% on average and 7% at most. Moving every atom changed three defects' by at most 0.2%. A mode near a band's edge can count as local in one cell and not in another, and one can be missed if it's weakly localised, above all in a gap, or if it lies mostly on a displaced neighbour. Under 1,000 cm⁻¹ HSE06's values, which come from its forces, are now and then rough. ", "definitions": "A local mode here lies outside the perfect crystal's phonon bands (over 1% above their top, or in a gap and 2.5% clear of them), and has at least 30% of its kinetic energy on the light atoms and their neighbours. The defect's other atoms may have modes of their own, which are given apart, and only where they were calculated and lie over 2% above the bands. The point group is that of the atoms within about 3 Å of the defect, to 0.05 Å. Modes that it makes degenerate are given as one, at their mean, since the cell's shape and its k-points can split them, and can lower the point group too. Wavenumbers are harmonic unless they're called anharmonic, and are for each element's commonest isotope. Whether a mode shows in infrared absorption or Raman scattering isn't calculated. A light atom's force constants and own wavenumbers are with every other atom held, along its three principal axes, and aren't lines of a spectrum. Its quartiles are those of the wavenumbers among which its kinetic energy along that axis is shared once all atoms move. Inside the host's bands these are rough, since they rest mostly on the perfect crystal's force constants, and are no sharp lines. A small v is a vacancy.", "structure_in_r²SCAN": {"shape": "One C lies 0.63 Å from a 4-fold site of Si, with 3 Si at 1.91 Å. One S lies on a 4-fold site of Si, with 3 Si at 2.31 Å. Those two atoms are 3.20 Å apart.", "point_group": "C3v", "atoms_Å": {"C#1": "0.000 0.000 0.000", "S#2": "1.848 -1.851 -1.850", "Si#3": "1.432 0.888 0.890", "Si#4": "-0.890 0.886 -1.433", "Si#5": "-0.891 -1.435 0.888", "Si#6": "3.136 -3.142 -0.432", "Si#7": "0.431 -3.143 -3.139", "Si#8": "3.138 -0.431 -3.138"}, "largest_force_left_eV/Å": 0.007}, "electrons_in_r²SCAN": {"net_spin_μB": 1, "moments_in_the_atoms'_spheres_μB": {"C#1": 0.34}, "least_gap_within_one_spin_at_the_k_point_eV": 0.59, "energies_of_other_net_spins_above_it_unrelaxed_with_64_sites_and_one_k_point_eV": {"3 μB": 1.27}}, "top_of_the_host's_phonon_bands_in_r²SCAN": "519 cm⁻¹, from the force constants of a perfect cell of 216 sites.", "local_modes": [{"r²SCAN_wavenumber_cm⁻¹": 726, "degeneracy": 2, "split_in_this_cell_into_cm⁻¹": [729, 723], "lies": "40% above the host's phonon bands", "shares_of_its_kinetic_energy": {"C#1": 0.8, "Si#4": 0.07, "Si#3": 0.06, "Si#5": 0.06}, "isotopes_in_r²SCAN": [{"change": "¹³C in place of ¹²C at C#1", "wavenumber_cm⁻¹": 703, "shift_cm⁻¹": -22.7}], "by_method_with_64_sites_and_one_k_point_cm⁻¹": {"r²SCAN": 725, "HSE06": 736, "PBEsol": 755, "RPBE": 740}, "methods'_range_as_%_of_their_mean": 4.1}], "light_atoms_in_r²SCAN": [{"atom": "C#1", "neighbours_Å": {"Si#4": 1.906, "Si#3": 1.906, "Si#5": 1.908}, "principal_axes": [{"axis": "0.72 0.03 0.69", "force_constant_eV/Å²": 19.4, "own_wavenumber_cm⁻¹": 664, "quartiles_cm⁻¹": [730, 730, 730]}, {"axis": "-0.38 -0.82 0.43", "force_constant_eV/Å²": 19.1, "own_wavenumber_cm⁻¹": 658, "quartiles_cm⁻¹": [720, 720, 720]}, {"axis": "-0.58 0.58 0.58", "force_constant_eV/Å²": 5.85, "own_wavenumber_cm⁻¹": 364, "quartiles_cm⁻¹": [320, 360, 390]}]}, {"atom": "S#2", "neighbours_Å": {"Si#6": 2.31, "Si#7": 2.31, "Si#8": 2.311}, "principal_axes": [{"axis": "0.70 -0.02 0.72", "force_constant_eV/Å²": 9.52, "own_wavenumber_cm⁻¹": 285, "quartiles_cm⁻¹": [190, 290, 340]}, {"axis": "-0.43 -0.82 0.39", "force_constant_eV/Å²": 9.39, "own_wavenumber_cm⁻¹": 283, "quartiles_cm⁻¹": [190, 290, 330]}, {"axis": "-0.58 0.58 0.58", "force_constant_eV/Å²": 5.21, "own_wavenumber_cm⁻¹": 210, "quartiles_cm⁻¹": [140, 180, 230]}]}], "bonds_by_method_with_64_sites_and_one_k_point_Å": {"mean from C#1 to Si#4, Si#3 and Si#5": {"r²SCAN": 1.914, "HSE06": 1.916, "PBEsol": 1.891, "RPBE": 1.906}, "mean from S#2 to Si#6, Si#7 and Si#8": {"r²SCAN": 2.315, "HSE06": 2.311, "PBEsol": 2.313, "RPBE": 2.319}}, "host_crystal": {"primitive_cell_Å": ["0.0000 2.7221 -2.7221", "-2.7221 -2.7221 0.0000", "0.0000 2.7221 2.7221"], "supercell_matrices": {"216 sites": [[-3, -6, -3], [-3, 0, 3], [-3, 0, -3]], "64 sites": [[-2, -4, -2], [-2, 0, 2], [-2, 0, -2]]}}, "run_times": ["r²SCAN relaxation, force constants and local modes, in VASP, in the main cell (216 atoms): 12,922 s on 32 vCPUs (AMD EPYC).", "r²SCAN relaxation and displacements, in VASP, in the small cell (64 atoms): 482 s on 16 vCPUs (AMD EPYC).", "HSE06 relaxation and displacements, in VASP, in the small cell (64 atoms): 465 s on 32 vCPUs (Intel Xeon).", "PBEsol relaxation and displacements, in VASP, in the small cell (64 atoms): 190 s on 16 vCPUs (Intel Xeon).", "RPBE relaxation and displacements, in VASP, in the small cell (64 atoms): 184 s on 16 vCPUs (AMD EPYC).", "r²SCAN single point at another spin, in VASP, in the small cell (64 atoms): 55 s on 16 vCPUs (AMD EPYC)."]}